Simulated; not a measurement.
{"subject": "Segregation of C to the Σ13 (510)[001] symmetric tilt boundary of W (bcc)", "series": ["Guests at the Σ13 (510)[001] symmetric tilt boundary of W (bcc), in which the guest changes", "C at the grain boundaries of W (bcc), in which the boundary changes", "C at the Σ13 (510)[001] symmetric tilt boundary of bcc metals, in which the host changes"], "method": "Plane-wave PAW r²SCAN, at a cutoff of 390 eV, with no spin–orbit coupling, zero-point energy or entropy. The periodic cell has 126 sites and one guest for every 0.77 nm² of the boundary, 9.4 Å from its images. Its size is fixed, and its second boundary, whose atoms are held, is 13.3 Å away. The learned potential PET-MAD proposed forms at the boundary from 62 starts. r²SCAN relaxed 7 of those forms, mostly the likeliest to be lowest. The perfect crystal, in a cell of 128 sites, was searched likewise. The starts had the guest both on sites and in holes, and an atom that it replaces goes to the perfect crystal. A guest beside a vacancy wasn't tried, and a large one may lie lower there. Relaxations ran to 0.015 eV/Å, looser than the program's default, on 6 k-points with a Gaussian smearing of 0.25 eV. Each energy is a single point on 30 k-points, at a smearing of 0.15 eV, with a search for lower electronic states, extrapolated to no smearing. In those the program solves a few k-points and interpolates to the rest, which isn't its default, and the search's trials take a coarser mesh. The other cells' meshes are about as dense. The other methods are such single points on r²SCAN's lowest structures, scaled to their own volume of W: PBEsol (390 eV, lengths × 0.9952) and RPBE (390 eV, lengths × 1.0091). Neighbours are an element's atoms up to 1.25 times as far as its nearest. A segregation energy is a form's energy less that of the guest's lowest form in the perfect crystal, so a negative one means that the boundary binds it. Whether the guest would dissolve or precipitate isn't tested.", "known_errors": "In our tests on 14 cases in metals, twice the area moved the lowest segregation energy by 0.04 eV on average (6% of the mean size, and at most 0.20 eV), and the change in the work of separation by 0.05 eV on average (5% of the mean size, and at most 0.39 eV). Harder searches on other potentials found a form over 0.05 eV lower, in the bulk or at the boundary, in none of 40 random cases, and on the faces in 1 of 40.", "lab_check": "This sort missed its lab check, of segregation energies in metals. Differences between guests' enthalpies in one metal were off by 0.43 eV, or 139% of their measured size. The median of three of our higher-energy boundaries stood for a polycrystal. Ours is the lowest site's energy at 0 K, while a measurement is made hot, and averages over many sites.", "clean_boundary": {"method": "r²SCAN", "crystal": "bcc", "sigma": 13, "disorientation_deg": 22.62, "energy_J_m2": 2.472, "excess_volume_A": 0.27, "work_of_separation_J_m2": 5.96, "roomiest_hole_radius_A": 2.35, "roomiest_hole_radius_in_the_bulk_A": 1.77, "repeat_in_coincidence_cells": 1, "found_by": "A search of 2,259 trials on interatomic potentials, ranked by the learned PET-MAD, varied the grains' slide, the boundary's number of atoms and its repeat, at the crystal's composition. r²SCAN relaxed the lowest candidates, and this is the lowest of those that ended soundly, or the simplest that ties with it."}, "in_the_perfect_crystal": [{"form": "interstitial", "r²SCAN": {"nearest_site_of_the_clean_cell_A": 1.58, "guest_to_neighbours_A": {"W": [1.93, 1.93, 2.2, 2.2, 2.2, 2.2]}, "guest_Voronoi_volume_A3": 9.3, "largest_move_of_the_host_A": 0.35, "guest_Bader_charge_e": -1.72}}, {"form": "in place of W", "r²SCAN": {"site_without_the_guest": {"neighbours": "14 W at a mean 2.92 Å", "Voronoi_volume_A3": 15.9}, "guest_off_that_site_A": 1.31, "guest_to_neighbours_A": {"W": [2.12, 2.14, 2.14, 2.14, 2.14]}, "guest_Voronoi_volume_A3": 13.2, "largest_move_of_the_host_A": 0.26, "guest_Bader_charge_e": -1.48, "above_the_lowest_eV": 1.44}}], "at_the_boundary": [{"form": "interstitial, on the plane", "such_places_per_nm2": 3.91, "r²SCAN": {"nearest_site_of_the_clean_cell_A": 2.31, "guest_to_neighbours_A": {"W": [2.26, 2.27, 2.36, 2.36, 2.41, 2.41, 2.41, 2.41]}, "guest_Voronoi_volume_A3": 11.0, "largest_move_of_the_host_A": 0.08, "guest_Bader_charge_e": -1.58, "segregation_energy_eV": -3.12}}, {"form": "interstitial, 1.7 Å from the plane", "such_places_per_nm2": 7.81, "r²SCAN": {"nearest_site_of_the_clean_cell_A": 1.69, "guest_to_neighbours_A": {"W": [2.04, 2.08, 2.19, 2.19, 2.19, 2.19]}, "guest_Voronoi_volume_A3": 10.0, "largest_move_of_the_host_A": 0.35, "guest_Bader_charge_e": -1.73, "segregation_energy_eV": -2.39}}, {"form": "interstitial, on the plane", "such_places_per_nm2": 3.91, "r²SCAN": {"nearest_site_of_the_clean_cell_A": 1.58, "guest_to_neighbours_A": {"W": [1.99, 1.99, 2.36, 2.36]}, "guest_Voronoi_volume_A3": 12.2, "largest_move_of_the_host_A": 0.43, "guest_Bader_charge_e": -1.58, "segregation_energy_eV": -2.14}}, {"form": "interstitial, on the plane", "such_places_per_nm2": 3.91, "r²SCAN": {"nearest_site_of_the_clean_cell_A": 1.45, "guest_to_neighbours_A": {"W": [1.98, 2.05, 2.23, 2.23, 2.23, 2.24]}, "guest_Voronoi_volume_A3": 10.2, "largest_move_of_the_host_A": 0.53, "guest_Bader_charge_e": -1.67, "segregation_energy_eV": -1.97}}, {"form": "interstitial, 0.7 Å from the plane", "such_places_per_nm2": 7.81, "r²SCAN": {"nearest_site_of_the_clean_cell_A": 1.58, "guest_to_neighbours_A": {"W": [1.93, 1.96, 2.22, 2.22, 2.25]}, "guest_Voronoi_volume_A3": 12.4, "largest_move_of_the_host_A": 0.38, "guest_Bader_charge_e": -1.5, "segregation_energy_eV": -1.96}}, {"form": "interstitial, 1.5 Å from the plane", "such_places_per_nm2": 7.81, "r²SCAN": {"nearest_site_of_the_clean_cell_A": 1.61, "guest_to_neighbours_A": {"W": [2.01, 2.05, 2.13, 2.14, 2.17, 2.17]}, "guest_Voronoi_volume_A3": 9.5, "largest_move_of_the_host_A": 0.44, "guest_Bader_charge_e": -1.7, "segregation_energy_eV": -1.41}}], "lowest_form": {"segregation_energy_eV": {"r²SCAN": -3.12, "PBEsol": -3.06, "RPBE": -2.76}, "agreement": "The methods agree on the sign. In r²SCAN, PBEsol and RPBE the boundary binds the guest. They span 0.36 eV, or 12% of the largest."}, "cohesion": {"method": "The cell is parted at the weakest cut that was found for the clean boundary (others may be as weak) by 13 Å of vacuum, with a dipole correction, and relaxed. The change in the work of separation is the guest's energy on the faces less that in its lowest form at the boundary (Rice and Wang's measure), so a positive one strengthens it and a negative one embrittles it. This is ideal brittle parting, with no plasticity, and it matters only as far as the guest gathers there. r²SCAN relaxed 2 of the potential's forms on the faces.", "lab_check": "This sort passed its lab check, of the sign of a guest's effect on cohesion in metals. Most of those measurements are loose, and the size of the change is unchecked.", "with_the_guest_in_its_lowest_form_on_or_just_under_either_face": {"form": "added, 0.2 Å beneath the outermost plane of a face", "r²SCAN": {"guest_to_neighbours_A": {"W": [2.13, 2.13, 2.22, 2.23, 2.23]}, "largest_move_of_the_host_A": 0.3, "guest_Bader_charge_e": -1.55, "change_in_work_function_eV": 0.06, "segregation_energy_eV": -3.82}}, "with_the_guest_left_where_that_cut_finds_it": "the same form"}, "structure": {"about": "The lowest form at the boundary, relaxed in r²SCAN, in Å, from the guest outwards. The boundary is normal to z.", "cell": [[4.753, 8.079, 0.0], [-4.753, 8.079, 0.0], [0.0, 0.0, 26.636]], "atoms": "C 0.00 0.00 0.00; W 1.57 -1.63 0.00; W -1.58 -1.63 0.01; W 0.00 -0.56 2.29; W 0.00 -0.56 -2.29; W 1.56 1.32 -1.28; W 1.56 1.32 1.28; W -1.56 1.32 1.28; W -1.57 1.32 -1.28; W 0.00 3.22 0.00; W 0.00 -3.52 1.64; W 0.00 -3.52 -1.64; W -3.17 -0.54 2.26; W 3.17 -0.54 -2.27; W 3.17 -0.54 2.26; W -3.17 -0.54 -2.27; W 0.00 2.65 3.01; W 0.00 2.65 -3.01; W 1.59 -2.34 3.52; W -1.59 -2.34 3.52; W 1.59 -2.34 -3.52; W -1.59 -2.34 -3.52; W 1.58 0.75 -4.21; W 1.59 0.75 4.21; W -1.59 0.75 4.21; W -1.59 0.75 -4.21; W 1.59 4.55 1.64; W -1.59 4.55 1.64; W 1.59 4.55 -1.64; W -1.59 4.55 -1.64; W 3.17 2.66 -3.01; W 3.17 2.66 3.01; W -3.17 2.66 3.01; W -3.17 2.66 -3.01; W 1.59 -4.91 0.00; W -1.59 -4.91 0.00; W 0.00 -1.11 5.41; W 0.00 -1.11 -5.41; W -3.17 -1.10 5.41; W 3.17 -1.10 -5.41; W 3.17 -1.10 5.41; W -3.17 -1.10 -5.41; W 0.00 6.37 0.00; W 0.00 2.01 6.05; W 0.00 2.01 -6.05; W 0.00 -4.19 4.80; W 0.00 -4.19 -4.80; W 1.58 3.89 -4.80; W 1.58 3.89 4.80; W -1.59 3.89 4.80; W -1.59 3.89 -4.80; W 0.00 5.74 3.52; W 0.00 5.74 -3.52; W 0.00 -6.74 1.28; W -0.01 -6.74 -1.29; W 3.17 2.01 6.05; W 3.17 2.02 -6.05; W -3.17 2.01 6.05; W -3.17 2.02 -6.05; W 1.58 0.15 7.28; W 1.58 0.15 -7.28; W -1.58 0.15 7.28; W -1.59 0.15 -7.28; W 1.58 -2.96 6.67; W 1.58 -2.96 -6.67; W -1.59 -2.96 6.67; W -1.59 -2.96 -6.67; W 0.00 5.12 6.66; W 0.00 5.12 -6.67; W 0.00 -7.33 4.22; W 0.00 -7.33 -4.22; W 0.00 -1.73 8.53; W 0.00 -1.73 -8.53; W 1.58 3.26 7.93; W 1.58 3.26 -7.93; W -1.59 3.26 7.93; W -1.59 3.26 -7.93; W 0.00 1.41 9.11; W 0.00 1.41 -9.11; W 3.17 -1.73 -8.53; W 3.17 -1.73 8.53; W -3.17 -1.73 8.53; W -3.17 -1.73 -8.53; W 0.00 -4.81 7.92; W 0.00 -4.82 -7.93; W 3.17 1.41 9.11; W 3.17 1.41 -9.11; W -3.17 1.41 9.11; W -3.17 1.42 -9.11; W 1.58 -0.49 10.32; W -1.59 -0.49 10.32; W 1.58 -0.49 -10.32; W -1.59 -0.49 -10.32; W 1.58 -3.58 -9.81; W 1.58 -3.58 9.81; W -1.59 -3.58 9.81; W -1.59 -3.58 -9.81; W 0.00 -7.93 7.28; W 0.00 -7.93 -7.28; W 0.00 4.50 9.81; W 0.00 4.50 -9.81; W 1.58 2.71 -11.07; W 1.58 2.71 11.07; W -1.59 2.71 -11.07; W -1.59 2.71 11.07; W 0.00 -2.39 11.69; W 0.00 -2.39 -11.69; W 0.00 0.84 12.03; W 0.00 0.84 -12.03; W 0.00 -5.37 -11.07; W 0.00 -5.37 11.07; W 3.17 -2.39 11.69; W 3.17 -2.39 -11.69; W -3.17 -2.39 11.69; W -3.17 -2.39 -11.69; W 3.17 0.84 12.03; W 3.17 0.84 -12.03; W -3.17 0.84 12.03; W -3.17 0.84 -12.03; W 0.00 7.59 10.32; W 0.00 7.59 -10.32; W 1.58 -0.99 13.32; W -1.59 -0.99 13.32; W 0.00 3.87 13.32; W 1.58 -4.20 13.32; W -1.59 -4.21 13.32; W 0.00 7.09 13.32"}, "run_times": ["relaxations with the learned potential PET-MAD, which propose the guest's sites, 4 runs (126 to 128 atoms): 58 to 109 s each on 16 vCPUs (AMD EPYC, Intel Xeon).", "r²SCAN relaxation, 18 runs (126 to 129 atoms): 101 to 1,726 s each on 8 vCPUs (AMD EPYC, AMD EPYC 9755, Intel Xeon).", "r²SCAN single point, with a search for lower electronic states, in the DFT code, 8 runs (126 to 128 atoms): 259 to 1,075 s each on 16 vCPUs (AMD EPYC, AMD EPYC 9755, Intel Xeon).", "r²SCAN single point, with a search for lower electronic states, in the DFT code, 2 runs (128 to 129 atoms): 32 to 33 s each on one H200.", "PBEsol stresses of the perfect crystal, for its lattice, in the DFT code (1 atoms): 4 s on 16 vCPUs (AMD EPYC).", "PBEsol single point, with a search for lower electronic states, in the DFT code, 5 runs (126 to 129 atoms): 13 to 42 s each on one H100.", "PBEsol single point, with a search for lower electronic states, in the DFT code (128 atoms): 15 s on one H200.", "RPBE stresses of the perfect crystal, for its lattice, in the DFT code (1 atoms): 5 s on 16 vCPUs (AMD EPYC).", "RPBE single point, with a search for lower electronic states, in the DFT code, 2 runs (128 to 129 atoms): 14 to 19 s each on one H200.", "RPBE single point, with a search for lower electronic states, in the DFT code, 4 runs (126 to 127 atoms): 21 to 36 s each on one H100.", "r²SCAN single point, with a search for lower electronic states, in the DFT code, 4 runs (126 to 127 atoms): 66 to 79 s each on one H100."]}